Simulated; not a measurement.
{"formula": "Ti5AgSb3", "space_group": "P6_3/mcm", "property": "plasma frequency and Fermi velocity", "method": {"name": "r²SCAN", "program": "The DFT code and BoltzTraP2 26.3.1", "known_error": "In our tests on 28 metals, its plasma frequencies missed the measured ones by 13% in the median and were mostly too high, most of all in the magnets Fe and FeSn, at 1.7 and 2.6 times the measured."}, "notes": ["BoltzTraP2 interpolated the bands from 754 irreducible k-points. The sums over the Fermi surface are at 300 K, without spin–orbit coupling. The plasma frequency is Drude's, unscreened. All electrons are taken to have one mean free path λ, which isn't calculated. Correlations that make electrons heavier are left out.", "These are the figures of the magnetic order that is given, and can change much with that order."], "caution": "The crystal's structure or ground state is in some doubt; see the notes after the results.", "values": {"plasma_frequency_eV": 1.98, "rms_fermi_velocity_1e5_m_per_s": 2.19, "resistivity_times_mean_free_path_1e-16_ohm_m2": 30.2, "lowest_plasma_frequency_eV": 1.71, "highest_plasma_frequency_eV": 2.44, "resistivity_times_mean_free_path_along_best_axis_1e-16_ohm_m2": 21.5, "resistivity_times_mean_free_path_along_worst_axis_1e-16_ohm_m2": 37.9, "spin_polarisation_of_current_percent": -15}, "structure": {"cell": {"a": 8.253, "c": 5.588}, "sites": [["Ti", "4d", "1/3", "2/3", 0], ["Ti", "6g", 0.2863, 0, 0.25], ["Ag", "2b", 0, 0, 0], ["Sb", "6g", 0.623, 0, 0.25]], "relaxed_in": "r²SCAN", "starting_structure": "a guess, made by putting other elements into another crystal's structure, and relaxing or resizing it with learned potentials"}, "ground_state": {"method": "r²SCAN", "program": "dft", "energy_above_hull_meV_per_atom": 24, "magnetic_order": "ferrimagnetic", "kind_of_order_is_decided_in_this_method": false}, "notes_on_the_results": {"notes": ["The plasma frequency is 1.71 eV in the ab plane and 2.44 along c, with a root mean square of 1.98.", "The resistivity times λ is 37.9 × 10⁻¹⁶ Ω m² in the ab plane and 21.5 along c, with a harmonic mean of 30.2.", "The mean plasma frequency is 1.29 eV for the majority spin and 1.51 eV for the minority spin, which add in squares. In these sums the two spins have 0.27 and 0.31 states per eV and atom, with root-mean-square velocities of 2.09 and 2.28 × 10⁵ m/s. With one relaxation time, the current's spin polarisation is 15%, in favour of the minority spin.", "The remaining notes are on the crystal's structure and ground state.", "The magnetic order is undecided, since the lowest states are too close to rank with confidence. Only some starts reach its moments, and DFT often gives such a metal moments that the real one lacks, so this one's may not be real.", "In its magnetic order, a distortion shifts atoms by up to 0.01 Å, which is averaged out in the structure that is given."]}, "run_times": {"this_property": ["r²SCAN single point with band energies, 8 runs (18 atoms, 288 k-points, spin-polarised): from 78 s (bands at 52 k-points) to 2.8 min (bands at 377 k-points) on 16 vCPUs (Intel Xeon), summing to 16 min.", "BoltzTraP2, band interpolation and Boltzmann transport, 4 runs (18 atoms): from 3 s (21 bands, 52 irreducible k-points) to 7 s (22 bands, 754 irreducible k-points) on 4 vCPUs (AMD EPYC), summing to 17 s.", "Together these used 4.2 vCPU-hours."]}}